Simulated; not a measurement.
{"what": "One Br atom of 25 eV hits bare monoclinic HfO₂(-111), along the normal, as an ion from a plasma would", "aimed_at": "point 1 of an evenly scattered sequence", "series": "Other records change one of the energy, the projectile, the angle, the aim and the surface.", "method": "Born–Oppenheimer dynamics on r²SCAN forces from plane-wave PAW DFT in VASP, at a cutoff of 400 eV, with the PAW files O_GW_new, Hf_sv_GW and Br_GW, the Γ point, Gaussian smearing of 0.08 eV and no dipole correction. Our script moved the atoms by velocity Verlet, with a varying time step. The slab was relaxed in r²SCAN, to forces of 0.03 eV/Å, and starts at rest, with no thermal or zero-point motion. The Br arrives as a neutral atom with 25 eV far from the surface, and stands for an ion that has been neutralised on its way in. It starts spin-polarised, and the total spin is free to change. The atoms at the slab's back are on weak springs, with friction and a mass of at least 16 daltons, so that they take up the shock as a deep solid would. Atoms over 4.6 Å to the side of the first contact have a weaker friction, which takes up what would have spread sideways, unless the projectile has touched them or they're off their sites. Spin-polarised states are tried as atoms come loose. They're also tried every 70 steps while a bond is broken. From 356 fs on, up to 32 more trials come every four steps while a recoil of B, C, N, O, S, Se, Mo or W that has been torn from its bonds has no moment, or has come back with a high spin (when a lower one is tried), and up to 20 of them every ten steps while a bond is broken and there's no spin. A torn recoil counts as loose. If a trial's state is lower, and the atom or group that gains the moment is loose, that gets the difference back as motion, having been pulled back by too high a state. Otherwise the difference is lost. Whatever comes clear of the slab is taken out of the cell, and its energy is corrected for the rest of its way by calculating it and the slab apart. The run ends 60 fs after the last atom had 1 eV or was on its way out, or at a limit of time or steps. It goes on for up to 510 fs after the hardest collision while a halogen, or a projectile heavier than He, is driven in and most of the energy is potential, since it may then rebound. If a bond has changed, an atom other than H is over 2 Å from its place, or the slab has gained or lost an atom, it's then relaxed with its back held, which is a sudden quench.", "surface": "The slab was cut from the bulk crystal, with 3 trilayers, of which the lowest is held. Its back is bare and relaxed. For this impact it was thickened by 3.2 Å of its crystal. The cell is Hf₄₈O₉₆, over 131 Å², and 12.0 Å thick. Here only 27 atoms count as its back, and the rest are free.", "known_errors": "This is one trajectory, and no yield or mean. The first collision changes smoothly with the aim and the energy, but what leaves and what damage stays can change wholly with a shift of a few tenths of an Å, as a real surface's vibrations would bring. The surface is undamaged, where one under a plasma is soon disordered. The electrons stay in their ground state, so an ion's neutralisation energy and any heating of the electrons are left out. Along the part of its path that lies no more than 1 Å outside the slab, Lindhard and Scharff's formula puts the projectile's loss to them at 2.0 eV (8% of its energy), which is only a rough guide for so slow an atom, and ignores the slab's gap, which should lessen it. The usual cells' sizes and frictions were tested with the learned potential NEP89 and a ZBL repulsion, on 780 impacts of Ar at 25 to 75 eV on 13 surfaces, against cells of about 800 to 1,500 atoms, which for the amorphous ones were wider but no deeper. The projectile's fate was the same in 97%, and the energy that it kept differed by a mean 0.4% of the impact's. Where either cell lost an atom off its top, both lost as many in about 70%. The counts of broken bonds differed by 28% of their mean. This sort of impact hasn't been checked against measurements.", "depths": "Depths count down from the host's top, which is the highest atom of its own elements in the slab at rest, outside any loose molecule, and are negative above that. Bonds are judged by distance.", "first_atoms_near_the_line_of_flight_in_r²SCAN": [{"atom": "O", "depth_Å": 1.17, "off_the_line_by_Å": 0.8, "bonded_to": "3 Hf", "its_shortest_bond_Å": 2.07, "Bader_charge_e": -1.32}, {"atom": "Hf", "depth_Å": 1.18, "off_the_line_by_Å": 1.59, "bonded_to": "6 O", "its_shortest_bond_Å": 2.0, "Bader_charge_e": 2.62}, {"atom": "O", "depth_Å": 3.14, "off_the_line_by_Å": 1.78, "bonded_to": "3 Hf", "its_shortest_bond_Å": 2.0, "Bader_charge_e": -1.28}, {"atom": "O", "depth_Å": 5.07, "off_the_line_by_Å": 0.73, "bonded_to": "4 Hf", "its_shortest_bond_Å": 2.14, "Bader_charge_e": -1.36}], "outcome_in_r²SCAN": "The Br stays, and once relaxed lies 1.2 Å above the host's top, bonded to 2 Hf (2.80 to 3.39 Å). Nothing leaves within 377 fs. Once relaxed, the slab's remaining atoms are within 0.3 Å of their places, and no bond between them is broken or new.", "the_trajectory_in_r²SCAN": {"fs": 377, "steps": 169, "the_projectile's_greatest_depth_Å": 1.15, "its_closest_approaches_Å": {"Hf": 1.92, "O": 1.77}, "greatest_kinetic_energy_of_one_of_the_slab's_atoms_eV": {"O": {"in_the_trajectory": 5.2, "from_a_head-on_collision_of_two_free_atoms": 13.9}, "Hf": {"in_the_trajectory": 4.63, "from_a_head-on_collision_of_two_free_atoms": 21.36}}, "where_the_energy_is_at_the_end_eV": {"the_motion_of_all_that_left": 0.0, "the_motion_of_all_that_stayed": 8.1, "potential_energy": 9.12, "taken_up_by_friction": 7.75, "lost_by_the_total's_error": 0.03}, "some_steps": {"columns": ["fs", "the projectile's depth, Å", "its kinetic energy, eV", "its nearest atom, Å", "the slab's kinetic energy, eV", "the potential energy, eV"], "rows": [[1.2, -3.11, 25.14, "O 3.87", 0.0, -0.14], [9.2, -2.48, 25.31, "O 3.38", 0.01, -0.32], [17.3, -1.85, 25.54, "O 2.93", 0.03, -0.57], [25.3, -1.22, 25.2, "O 2.54", 0.08, -0.29], [33.5, -0.59, 22.22, "O 2.04", 0.34, 2.43], [43.7, 0.07, 11.94, "O 1.77", 3.26, 9.8], [46.7, 0.21, 9.06, "O 1.80", 5.06, 10.89], [58.6, 0.62, 5.97, "Hf 2.19", 10.77, 8.25], [123.7, 1.13, 0.91, "O 2.18", 6.32, 17.18], [192.7, 0.08, 2.76, "O 2.36", 8.43, 11.62], [279.2, -1.54, 1.0, "Hf 3.07", 10.47, 8.65], [362.5, -1.86, 0.72, "O 3.00", 8.53, 8.4]]}}, "the_hardest_collision": {"about": "The step with the greatest force on the projectile, before anything had left. Its potential energy counts from the slab at rest and the projectile far away, and is a single point in each method on r²SCAN's structures.", "fs": 46.7, "depth_Å": 0.21, "nearest_atom": "O", "distance_Å": 1.8, "r²SCAN_force_eV_per_Å": 27.0, "the_projectile's_kinetic_energy_eV": 9.06, "potential_energy_eV": {"r²SCAN": 10.89, "r²SCAN+rVV10": 10.62, "PBEsol": 9.91, "RPBE": 11.89}, "the_methods'_spread": "1.98 eV, which is 8% of the impact's energy"}, "afterwards": {"about": "The slab was relaxed in r²SCAN to forces of 0.05 eV/Å, which can leave a few tenths of an eV of strain. The lasting energy is that of this slab over the untouched slab's and the free projectile's. The other methods' are single points on r²SCAN's structures.", "lasting_energy_eV (negative is downhill)": {"r²SCAN": -0.85, "r²SCAN+rVV10": -1.06, "PBEsol": -1.04, "RPBE": -0.36}, "methods_on_its_sign": "they agree", "net_moment_before_and_after_μB": [0.0, 1.0], "the_projectile's_place": "0.77 -2.14 1.15"}, "starting_structure": {"about": "36 atoms at and beneath the first contact, relaxed in r²SCAN. All places are in Cartesian Å, with x and y from the aim, and z from the host's top. The line of flight crosses x = y = 0 at z = 2.00.", "cell": [[11.87, 0.0, 0.0], [-4.945, 11.033, 0.0], [0.0, 0.0, 26.0]], "r²SCAN_gap_on_these_k-points_eV": 4.42, "atoms": ["O 0.83 2.14 0.00", "O 0.17 -5.21 0.00", "O -2.49 -2.45 -0.44", "O 3.78 1.22 -0.44", "O -1.83 4.90 -0.44", "O -1.90 1.15 -0.56", "O 3.71 -2.53 -0.56", "Hf -0.69 3.01 -0.90", "Hf -1.35 -4.34 -0.90", "Hf 4.92 -0.66 -0.90", "O -0.06 -2.66 -0.96", "O 0.60 4.69 -0.96", "O 0.72 -0.34 -1.17", "Hf -1.30 -0.92 -1.18", "Hf 1.92 1.33 -1.43", "Hf -4.34 -2.35 -1.43", "Hf 1.85 -2.13 -1.48", "Hf -3.76 1.55 -1.48", "O -3.33 -0.46 -1.97", "O 2.93 3.22 -1.97", "O 2.27 -4.14 -1.97", "O 3.08 -0.56 -2.18", "O -2.53 3.12 -2.18", "O 0.24 2.26 -2.50", "O -0.42 -5.10 -2.50", "O -1.24 -1.28 -3.14", "O 1.46 -2.20 -3.54", "O -4.14 1.48 -3.54", "O 2.26 1.37 -3.76", "Hf -2.99 -0.39 -4.08", "O -1.72 1.22 -4.22", "Hf 2.77 -0.61 -4.30", "Hf 0.22 1.81 -4.49", "O -0.90 3.64 -4.62", "Hf -0.30 -2.14 -4.77", "O 0.70 -0.19 -5.07"]}, "run_times": ["r²SCAN relaxation in VASP (144 atoms): 2,528 s on 32 vCPUs (Intel Xeon).", "single points of a free atom or molecule in VASP, in several spin states (r²SCAN) (1 atoms): 69 s on 16 vCPUs (AMD EPYC).", "a leg of a r²SCAN trajectory in VASP, 8 runs (145 atoms): 4,536 to 7,802 s each on 32 vCPUs (AMD EPYC).", "r²SCAN relaxation in VASP, after an impact (145 atoms): 3,879 s on 32 vCPUs (Intel Xeon).", "single points in VASP (r²SCAN, r²SCAN+rVV10, PBEsol, RPBE), 3 runs (144 to 145 atoms): 798 to 1,086 s each on 32 vCPUs (AMD EPYC, Intel Xeon).", "single points of a free atom or molecule in VASP, in several spin states (r²SCAN, r²SCAN+rVV10, PBEsol, RPBE) (1 atoms): 70 s on 16 vCPUs (AMD EPYC).", "r²SCAN single point in VASP, with Bader's charges by critic2 (144 atoms): 340 s on 32 vCPUs (Intel Xeon)."]}